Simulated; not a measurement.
{"formula": "Pt2ZrGa", "space_group": "Fm-3m", "property": "plasma frequency and Fermi velocity", "method": {"name": "r²SCAN", "program": "The DFT code and BoltzTraP2 26.3.1", "known_error": "In our tests on 28 metals, its plasma frequencies missed the measured ones by 13% in the median and were mostly too high, most of all in the magnets Fe and FeSn, at 1.7 and 2.6 times the measured."}, "notes": ["BoltzTraP2 interpolated the bands from 120 irreducible k-points. The sums over the Fermi surface are at 300 K, without spin–orbit coupling. The plasma frequency is Drude's, unscreened. All electrons are taken to have one mean free path λ, which isn't calculated. Correlations that make electrons heavier are left out."], "structure": {"cell": {"a": 6.458}, "sites": [["Pt", "8c", 0.25, 0.25, 0.25], ["Zr", "4a", 0, 0, 0], ["Ga", "4b", 0.5, 0.5, 0.5]], "relaxed_in": "r²SCAN", "starting_structure": "a guess, made by putting other elements into a known structure and scaling its cell"}, "values": {"plasma_frequency_eV": 5.99, "rms_fermi_velocity_1e5_m_per_s": 6.65, "resistivity_times_mean_free_path_1e-16_ohm_m2": 9.36}, "ground_state": {"method": "r²SCAN", "program": "dft", "energy_above_hull_meV_per_atom": 194, "magnetic_order": "none"}, "notes_on_the_results": {"notes": ["On their own k-mesh, these sums have 0.52 states per eV and atom at the Fermi level.", "The remaining notes are on the crystal's structure and ground state.", "The crystal lies 194 meV per atom above another structure of this formula, one from our own calculations in space group P6_3/mmc."]}, "run_times": {"this_property": ["r²SCAN single point with band energies, 3 runs (4 atoms, 9×9×9 k-mesh): from 5 s (bands at 47 k-points) to 11 s (bands at 120 k-points) on 4 vCPUs, summing to 24 s.", "BoltzTraP2, band interpolation and Boltzmann transport, 2 runs (4 atoms, 3 bands): 8 s (47 irreducible k-points) and 9 s (120 irreducible k-points) on 4 vCPUs (AMD EPYC).", "Together these used 2.7 vCPU-minutes."]}}